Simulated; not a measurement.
{"property": "segregation of a dopant, solute or vacancy to a planar fault", "host": "Ru", "host_structure": "fcc", "fault": "coherent twin boundary on (1 1 1)", "guest": "interstitial F", "series": ["Interstitials at the coherent twin boundary on (1 1 1) in fcc Ru"], "definition": "A segregation energy is that of the cell with the guest at a site, less that with it at the reference, 8.1 Å from the fault's middle. A negative one means that the fault binds the guest.", "method": "r²SCAN, with plane waves and PAW, in a fixed periodic cell of 192 sites, in which the faults lie 17 Å apart and the guest 9.3 Å from its images. The learned potential PET-MAD, which knows no charge, relaxed 11 starts, in the empty spheres near the fault and far from it. r²SCAN relaxed every atom from 6 starts, among them the potential's lowest forms, keeping each start's symmetry. The plane waves faded out smoothly about a cutoff of 570 eV, with Gaussian smearing of 0.2 eV, and energies are taken to zero width. It was relaxed on 4×4×1 k-points, and its energy is on 7×7×2. The DFT code's search for lower electronic states ran on each final structure, on the coarser mesh, and included magnetic ones. PBEsol and RPBE repeated the main sites as single points on r²SCAN's structures, at 510 and 510 eV. The structures were scaled by 0.996 for PBEsol and 1.012 for RPBE, which brings the pure host to that functional's own volume. There is no spin–orbit coupling, and no vibration or temperature. Neighbours are listed out to 3.27 Å, or to 1.22 times the nearest one's distance if that is more.", "known_errors": "These segregation energies haven't been checked against measurements. Wider or longer cells, or denser k-meshes, moved the energies of ten substitutional solutes in nonmagnetic elemental metals by 0.005 eV (5%) on average, and at most by 0.02. Larger cells weren't tried in compounds. A search with three times the starts and no symmetry changed one of 13 cases drawn at random, none of them an interstitial, by over 0.01 eV. That was Ni in TiN, by 0.06, which can leave its site in several directions. A metal's expansion is an estimate, corrected by the finer mesh's stress and a guessed stiffness, and can differ by 0.05 Å from its relaxed structure's.", "segregation_energy_on_the_lowest_site_found_in_the_fault's_own_layers_eV": {"r2SCAN": 0.037, "PBEsol": 0.007, "RPBE": 0.022}, "agreement": "A method is within 0.01 of zero, so the sign is unsure. They span 0.03, or 136% of their mean size.", "lowest_site_near_the_fault": {"height_ang": -3.74, "segregation_energy_eV": {"r2SCAN": -0.035, "PBEsol": -0.05, "RPBE": -0.037}}, "sites": [{"height_ang": 1.42, "segregation_energy_eV": {"r2SCAN": 1.428}, "r2SCAN": {"neighbours_ang": "3 Ru at 2.029, 3 Ru at 2.272, 1 Ru at 2.997, 3 Ru at 3.165", "bader_charge_e": -0.73, "segregation_on_the_coarser_mesh_eV": 1.423}}, {"height_ang": -1.63, "segregation_energy_eV": {"r2SCAN": 0.288}, "r2SCAN": {"neighbours_ang": "4 Ru at 1.992, 3 Ru at 3.104, 6 Ru at 3.123, 3 Ru at 3.164", "bader_charge_e": -0.7, "segregation_on_the_coarser_mesh_eV": 0.303}}, {"height_ang": 2.77, "segregation_energy_eV": {"r2SCAN": 0.037, "PBEsol": 0.007, "RPBE": 0.022}, "r2SCAN": {"neighbours_ang": "1 Ru at 1.973, 3 Ru at 1.990, 6 Ru at 3.118, 3 Ru at 3.128, 3 Ru at 3.189", "bader_charge_e": -0.7, "segregation_on_the_coarser_mesh_eV": 0.026}}, {"height_ang": -3.74, "segregation_energy_eV": {"r2SCAN": -0.035, "PBEsol": -0.05, "RPBE": -0.037}, "r2SCAN": {"neighbours_ang": "1 Ru at 1.972, 3 Ru at 1.994, 9 Ru at 3.128, 3 Ru at 3.204", "bader_charge_e": -0.7, "segregation_on_the_coarser_mesh_eV": -0.036}}, {"height_ang": -7.67, "segregation_energy_eV": {"r2SCAN": 1.031}, "r2SCAN": {"neighbours_ang": "3 Ru at 2.119, 3 Ru at 2.161, 3 Ru at 3.261", "bader_charge_e": -0.73, "segregation_on_the_coarser_mesh_eV": 1.015}}, {"height_ang": -8.14, "role": "the reference", "stands_at_eV": 0.0, "r2SCAN": {"neighbours_ang": "1 Ru at 1.983, 3 Ru at 1.991, 3 Ru at 3.117, 6 Ru at 3.129, 3 Ru at 3.193", "bader_charge_e": -0.7}}], "relaxation_volume_at_the_reference_from_the_cell's_pressure_r2SCAN_ang3": 13.4, "clean_fault_r2SCAN": {"energy_mJ_per_m2": -252, "expansion_along_the_normal_ang": -0.04, "volume_for_each_site_ang3": 13.53}, "perfect_crystal_r2SCAN": {"space_group": "Fm-3m (225)", "unstrained_cell_to_which_the_indices_refer": {"a_ang": 3.786, "b_ang": 3.786, "c_ang": 3.786, "alpha": 90.0, "beta": 90.0, "gamma": 90.0}, "bulk_modulus_at_fixed_shape_and_sites_GPa": 332}, "structures_r2SCAN": {"about": "The atoms are those nearest the guest, in Å from it, with z along the fault's normal.", "cell_ang": [[8.031, -4.636, 0.0], [0.0, 9.273, 0.0], [0.0, 0.0, 34.883]], "at_a_height_of_2.77_ang": ["F 0.000 0.000 0.000", "Ru 0.000 0.000 1.973", "Ru -1.597 -0.922 -0.746", "Ru 0.000 1.845 -0.746", "Ru 1.597 -0.922 -0.746", "Ru 1.344 2.316 1.597", "Ru 2.678 0.005 1.597", "Ru -1.334 -2.322 1.597", "Ru 1.334 -2.322 1.597", "Ru -2.678 0.005 1.597", "Ru -1.344 2.316 1.597", "Ru 2.653 1.531 -0.634", "Ru 0.000 -3.063 -0.634", "Ru -2.653 1.531 -0.634", "Ru 1.341 0.774 -2.788", "Ru 0.000 -1.549 -2.788", "Ru -1.341 0.774 -2.788", "Ru 1.391 0.803 3.833", "Ru 0.000 -1.606 3.833", "Ru -1.391 0.803 3.833", "Ru -1.324 3.914 -0.643", "Ru 2.728 -3.103 -0.643", "Ru -2.722 -1.571 -2.838", "Ru 2.722 -1.571 -2.838", "Ru 0.000 3.143 -2.838", "Ru -2.681 -1.548 3.778", "Ru 2.681 -1.548 3.778", "Ru 0.000 3.096 3.778", "Ru 4.003 2.311 1.598", "Ru 0.000 -4.622 1.598"], "at_the_reference": ["F 0.000 0.000 0.000", "Ru 0.000 0.000 1.983", "Ru -1.608 0.928 -0.718", "Ru 0.000 -1.857 -0.718", "Ru 1.608 0.928 -0.718", "Ru -2.653 -1.531 -0.577", "Ru 2.653 -1.531 -0.577", "Ru 0.000 3.063 -0.577", "Ru 1.335 2.318 1.622", "Ru 2.675 -0.003 1.622", "Ru -1.340 -2.315 1.622", "Ru 1.340 -2.315 1.622", "Ru -2.675 -0.003 1.622", "Ru -1.335 2.318 1.622", "Ru -1.337 -0.772 -2.795", "Ru 0.000 1.543 -2.795", "Ru 1.337 -0.772 -2.795", "Ru -1.385 -0.799 3.849", "Ru 0.000 1.599 3.849", "Ru 1.385 -0.799 3.849", "Ru -2.731 3.110 -0.576", "Ru 1.328 -3.920 -0.576", "Ru 2.700 1.559 -2.844", "Ru 0.000 -3.118 -2.844", "Ru -2.700 1.559 -2.844", "Ru -4.000 -2.310 1.622", "Ru 0.000 4.619 1.622", "Ru 4.000 -2.310 1.622", "Ru 2.686 1.551 3.801", "Ru 0.000 -3.101 3.801"]}, "run_times": ["r²SCAN relaxation of the perfect crystal, in the DFT code (1 atoms): 14 s on 8 vCPUs (AMD EPYC).", "r²SCAN relaxation of a fault, with single points of it and of the perfect crystal, in the DFT code (16 atoms): 452 s on 16 vCPUs (AMD EPYC).", "a search of a guest's sites and forms on the learned potential PET-MAD (192 atoms): 73 s on 16 vCPUs (AMD EPYC).", "r²SCAN runs of the wide cell without a guest, in the DFT code, 2 runs (192 atoms): 280 to 582 s each on 16 vCPUs (AMD EPYC, Intel Xeon).", "r²SCAN relaxation and single point of a guest at one site, in the DFT code, 6 runs (193 atoms): 2,477 to 5,657 s each on 32 vCPUs (AMD EPYC, AMD EPYC 9755, Intel Xeon).", "PBEsol search for the perfect crystal's volume, in the DFT code (1 atoms): 8 s on 8 vCPUs (AMD EPYC).", "PBEsol single points on r²SCAN's structures, in the DFT code, 3 runs (193 atoms): 54 to 55 s each on one H100.", "RPBE search for the perfect crystal's volume, in the DFT code (1 atoms): 7 s on 8 vCPUs (AMD EPYC).", "RPBE single points on r²SCAN's structures, in the DFT code, 2 runs (193 atoms): 57 to 58 s each on one H100.", "RPBE single points on r²SCAN's structures, in the DFT code (193 atoms): 2,926 s on 32 vCPUs (AMD EPYC 9755)."]}